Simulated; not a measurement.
{"property": "migration barrier, by several methods", "host": "Si", "host_structure": "diamond-cubic", "defect": "interstitial N", "charge": -1, "unpaired_electrons": 0, "definition": "The highest point of the lowest path that was found on which the guest can travel without end in at least one direction, counted from the defect's lowest form (a form is a relaxed local minimum), at a fixed charge and spin. As for diffusion in equilibrium, the path needn't pass through that form, though a guest that starts there has to get out of it first. The guest may take a host atom's site while that atom stays beside it (within 3.3 Å for the lowest form, unless the path has a lower one, and about 4.7 Å on the way, or 0.3 Å more in the larger cell). It leaves out the energy to form the defect, and any trapping at others. That path is r²SCAN's, for travel in all three dimensions. A rough first look in r²SCAN tried the charges +3, +1, 0 and −1, and set aside +3, for which it had no lowest form that held its carriers. This one was taken as the lowest of the rest over part of the gap. It needn't be the stable one at a given Fermi level.", "in_every_method": "The structures are r²SCAN's, in fixed supercells on the host's r²SCAN lattice, and the other methods' values are at those. A method shares the doubts of those that it builds on. There is no zero-point, thermal or spin–orbit term, and the two functionals have no added dispersion term. The values are for supercells with no spin polarisation, and a state with opposite moments on two parts of the defect can be lower. A charged cell has a uniform background, and no correction, which would nearly cancel in a barrier.", "check_against_measurements": "The measured barriers were of guests and vacancies, mostly in silicon, all under 2.1 eV, and none of a halogen. RPA+ and CCSD(T) came no nearer than r²SCAN. The search can miss a lower form or path, which no later method would mend, and a measured barrier can include trapping or be along a harder direction.", "methods": [{"method": "r²SCAN", "program": "dft", "how": "Plane-wave PAW DFT, on the host's r²SCAN lattice, with the supercell fixed and all atoms free. Forms were relaxed from many starts and joined by climbing-image elastic bands, in r²SCAN at 420 eV, in 64 sites with 2×2×2 k-points. The search then went on from its low forms and hops in 216 sites with one mean-value k-point. In all it took 66 relaxations and 60 bands in r²SCAN. r²SCAN's barrier is from single points on the deciding structures, at 520 eV with 2×2×2 k-points. Those runs were made earlier, and aren't among the times below.", "known_error": "It missed 20 measured barriers in covalent semiconductors by 0.11 eV on average (at worst 0.75 too low).", "barrier_eV": 0.46}, {"method": "HSE06", "program": "dft", "how": "r²SCAN's value, plus the change from r²SCAN to HSE06 in self-consistent single points, in 64 sites at 520 eV with 2×2×2 k-points.", "known_error": "It missed 20 measured barriers in covalent semiconductors by 0.14 eV on average (at worst 0.76 too low).", "barrier_eV": 0.48}, {"method": "RPA+ on r²SCAN's orbitals", "program": "dft", "how": "r²SCAN's value, plus the change from r²SCAN to exact exchange with random-phase correlation and a local short-range correction, evaluated once on r²SCAN's orbitals. That is for the whole cell of 64 sites at 500 eV, without the cores' correlation, at the one k-point (½, ½, ½).", "known_error": "It missed 19 measured barriers in covalent semiconductors by 0.11 eV on average (at worst 0.78 too low). Another k-point moved its change by up to 0.24 eV in a test with a small gap, and by 0.03 or less in four others.", "doubts": ["Some of these results are doubtful; see the notes after them."], "barrier_eV": 0.43, "each_run_with_its_scf": ["5.9 minutes on 32 vCPUs, with 13 GiB", "5.8 minutes on 32 vCPUs, with 13 GiB"], "notes_on_the_results": {"doubts": ["r²SCAN's gap at that k-point is only 0.36 eV in one structure, and the RPA is unsure at small gaps."]}}, {"method": "RPA+ on HSE06's orbitals", "program": "dft", "how": "HSE06's value, plus the change from HSE06 to exact exchange with random-phase correlation and a local short-range correction, evaluated once on HSE06's orbitals. That is for the whole cell of 64 sites at 500 eV, without the cores' correlation, at the one k-point (½, ½, 0).", "known_error": "It missed 20 measured barriers in covalent semiconductors by 0.11 eV on average (at worst 0.77 too low). Other k-points moved its change by up to 0.05 eV in five hops in Si and Ge.", "doubts": ["Some of these results are doubtful; see the notes after them."], "barrier_eV": 0.41, "each_run_with_its_scf": ["6.1 minutes on 32 vCPUs, with 17 GiB", "6.6 minutes on 32 vCPUs, with 17 GiB"], "notes_on_the_results": {"doubts": ["HSE06's gap at that k-point is only 0.20 eV in one structure, and the RPA is unsure at small gaps.", "HSE06's own value at that k-point differs by 0.67 eV from that with the cell's usual sampling, so the defect's levels disperse or its state differs.", "The program warned of excitonic_instability, as given below."]}}, {"method": "CCSD(T) embedded in RPA+", "program": "dft", "how": "The value in RPA+ on HSE06's orbitals, plus the change when coupled cluster with singles, doubles and perturbative triples replaces it for 92 electrons on and around 1 N and 14 Si, in the same cell and at the same k-point. It keeps about 8 to 11 virtual natural orbitals for each occupied one, with an MP2 correction for more. The rest of the crystal stays in RPA+.", "known_error": "It missed 20 measured barriers in covalent semiconductors by 0.11 eV on average (at worst 0.73 too low). A larger region or more virtual orbitals moved it by up to 0.03 eV in five simple closed-shell hops.", "doubts": ["Some of these results are doubtful; see the notes after them."], "barrier_eV": 0.4, "each_run_with_its_scf_and_rpa": ["63.6 minutes on 60 vCPUs, with 74 GiB", "74.3 minutes on 60 vCPUs, with 75 GiB"], "notes_on_the_results": {"doubts": ["The program warned of excitonic_instability, as given below."]}}], "warnings_in_those_runs": {"excitonic_instability": "This calculation may have missed a lower-energy state that has a band gap or unpaired electrons.", "correlation_precision": "With these settings, the correlated method runs partly below double precision."}, "structures": {"about": "r²SCAN's places in the smaller cell, in Å, of the atoms near the change, at the minimum and then at the saddle, where like atoms are paired by nearness. The saddle needn't lie beside the minimum, so the arrows needn't show a single hop, and an atom's periodic image may be nearer to the guest than the place that is shown. A star marks CCSD(T)'s region.", "unit_cell_ang": [[5.444, 0.0, 0.0], [0.0, 5.444, 0.0], [0.0, 0.0, 5.444]], "supercell_ang": [[0.0, -10.888, 0.0], [-10.888, 0.0, 0.0], [0.0, 0.0, -10.888]], "atoms": ["N* 0.00 0.00 0.00 → -0.20 -0.61 -0.15", "Si* -1.71 -2.13 0.05 → -1.39 -1.80 0.35", "Si* -3.05 -3.46 -1.25 → -2.73 -3.14 -1.19", "Si* 1.30 0.93 0.40 → 0.99 0.58 0.35", "Si* -0.46 -0.81 -1.36 → -0.20 -0.61 -1.88", "Si* 1.14 -1.98 -2.61 → 1.27 -2.07 -2.78", "Si* -1.62 0.72 -2.68 → -1.67 0.86 -2.78", "Si* -0.12 2.27 1.63 → -0.24 2.14 1.57", "Si* -4.35 -4.77 0.15 → -4.22 -4.63 0.09", "Si* 2.64 -0.56 1.57 → 2.55 -0.65 1.57", "Si* -0.22 -3.31 1.45 → -0.16 -3.36 1.57", "Si* -2.88 -0.62 1.45 → -2.95 -0.57 1.57", "Si* 2.52 2.11 -1.21 → 2.33 1.92 -1.19", "Si* -1.58 -4.72 -2.60 → -1.53 -4.64 -2.57", "Si* -4.31 -2.00 -2.61 → -4.23 -1.94 -2.57", "Si -1.52 0.76 2.81 → -1.60 0.79 2.93"]}, "run_times": ["r²SCAN single point, in the DFT code, 2 runs (65 atoms): 11 to 12 s each on 16 vCPUs (AMD EPYC).", "HSE06 single point, in the DFT code, 2 runs (65 atoms): 63 to 73 s each on 16 vCPUs (AMD EPYC).", "RPA+ single point on r²SCAN's orbitals, in the DFT code, 3 runs (65 atoms): 319 to 357 s each on 32 vCPUs (AMD EPYC).", "RPA+ single point on r²SCAN's orbitals, in the DFT code, with no result (65 atoms): 17 s on 32 vCPUs (AMD EPYC).", "RPA+ single point on HSE06's orbitals, in the DFT code, 2 runs (65 atoms): 366 to 398 s each on 32 vCPUs (AMD EPYC).", "CCSD(T) within RPA+ single point on HSE06's orbitals, in the DFT code, 2 runs (65 atoms): 3,819 to 4,458 s each on 60 vCPUs (AMD EPYC)."]}